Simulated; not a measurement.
{"material": "P-4m2 CdZnTe₂(001) [zincblende (100)] on Pnnm RuAs₂(101)", "family": "junctions of semiconductors and insulators", "design": {"substrate": "RuAs2", "film": "CdZnTe2", "fit": 1}, "method": "One abrupt interface between two stoichiometric slabs in vacuum, at 0 K, with the film strained to the substrate. Indices are on the axes of each space group's standard setting. Each crystal was relaxed beforehand in r²SCAN+rVV10 in VASP. The learned potential PET-MAD ranked its faces and endings, and with D3 chose the arrangement, and but for magnetic metals and some other magnets set the film's thinning and inner displacements and each slab's far face, which DFT holds as they are. r²SCAN+rVV10 in our DFT code (PAW, 480 eV, dipole correction) relaxed up to 6 Å on each side of the interface, and the same atoms of each slab alone, for up to three pairs of endings. The values are those of the pair with the highest work of separation less the cost of its two cuts, which is the potential's less what the bare slabs gain in DFT. A further search with PET-MAD and D3 then tried CdZnTe₂(001) with endings that keep alternate atoms of a plane, as on a chessboard. Its best pair of endings was relaxed in the same way, with its next if that was within 0.5 J/m², unless the potential put them over 1.5 J/m² behind the first search's best. They're ranked against single points of the first search's leading pair on that build, whose relaxed bare substrate they use where they share it. In that ranking the cuts' costs are from the bare slabs' DFT energies, with the potential's allowance for one face of a slab having relaxed more than the other. Any lead of under 0.4 J/m² then counts as a tie, as does one against a further pair that rests on the cost of a slab whose two faces are unlike. Band edges are those of the unstrained bulk crystals in HSE06, plus any spin–orbit shift, lined up by the atoms' potentials in each slab's middle, and followed to the interface along any field there. The spin–orbit shifts of RuAs₂ and CdZnTe₂ are from r²SCAN in VASP.", "check_against_measurements": {"summary": "The valence offsets were compared with published measurements on 103 pairs, whatever face was measured, and the conduction offsets on 40, many of them derived from measured gaps. They were 0.91 and 0.93 eV off (root mean square). Half of the valence offsets were within 0.38 eV, but 19 missed by over 1 eV, and the worst by 3.9 eV. Sorted afterwards, those with a face that is said to be made neutral by a partly filled plane, or with a warning of a field, did no better than predicting no change, and those with a gap of over 6 eV were about 1.2 eV off. The work and the dipole are unchecked. About a fifth of the library was added after this comparison: most of its magnets, ordered alloys and semimetals, every crystal of over 24 atoms, and those with Pr, Nd or a noble gas.", "properties": {"valence offset": {"bar": "missed, with a mean error in a change of 0.92 eV, against a bar of 0.35 and 1.76 for predicting no change", "least_change_taken_as_resolved": "0.95 eV"}, "conduction offset": {"bar": "missed, with a mean error in a change of 0.70 eV, against a bar of 0.35 and 1.42 for predicting no change", "least_change_taken_as_resolved": "0.95 eV"}}}, "warnings": ["Under this face, CdZnTe₂'s ordered cell has planes with unlike shares of Cd and Zn, where a random alloy's are alike. So its bare levels and the values belong to this ordering and ending, and needn't be the alloy's.", "CdZnTe₂ is a small ordered cell, which stands for a crystal whose mixed atoms are usually disordered. Its gap and band edges may differ from a random one's by a few tenths of an eV.", "Nothing tests how far the two crystals would react in time, or whether this interface could be grown. Other faces, endings or oxygen contents can give very different values."], "caution": "Some of these results are doubtful; see the notes after them.", "substrate": {"formula": "RuAs2", "space_group": "Pnnm", "lattice_lengths_A": [5.427, 6.193, 2.992], "face": "(101)", "cells_in_the_ending": 1, "outer_planes_before_relaxing": "As₂, Ru₂ at 0.4 Å, As₂ at 0.9 Å, As₂ at 2.6 Å", "on_the_relaxed_bare_face": "each element's outermost atom lies at a depth of 0.0 Å for As and 0.4 Å for Ru", "hse06_gap_eV": 0.94, "r2scan_rvv10_gap_without_spin_orbit_coupling_eV": 0.62, "spin_orbit_coupling_included": true, "bare_ionisation_energy_eV": 5.27, "bare_electron_affinity_eV": 4.32}, "film": {"formula": "CdZnTe2", "space_group": "P-4m2", "lattice_lengths_A": [4.431, 4.431, 6.381], "face": "(001)", "cells_in_the_ending": 2, "outer_planes_before_relaxing": "Zn, Te₂ at 1.5 Å", "on_the_relaxed_bare_face": "each element's outermost atom lies at a depth of 0.0 Å for Zn, 0.0 Å for Te and 1.8 Å for Cd", "note": "The lattice lengths are the unstrained crystal's, and the bare levels the strained film's.", "hse06_gap_eV": 1.53, "r2scan_rvv10_gap_without_spin_orbit_coupling_eV": 1.36, "spin_orbit_coupling_included": true, "bare_ionisation_energy_eV": 5.16, "bare_electron_affinity_eV": 3.63}, "fit": "2 cells of CdZnTe₂(001) on 1 of RuAs₂(101), with [110] along [010], in 38.4 Å² and 86 atoms; the film is strained by −1.1% and −1.2% in the plane and +1.4% along its normal", "values": {"valence_offset_eV": -0.35, "conduction_offset_eV": 0.24, "work_of_separation_J_per_m2": 1.13, "shortest_distance_across_A": 2.37, "interface_dipole_eV": -0.45, "alignment": "straddling (type I), with the lower conduction edge in RuAs₂ and the higher valence edge in RuAs₂"}, "standard_errors": {"work_of_separation_J_per_m2": 0.05, "valence_offset_eV": 0.13, "conduction_offset_eV": 0.13, "interface_dipole_eV": 0.62, "shortest_distance_across_A": 0.11}, "definitions": {"valence_offset_eV": "The film's valence edge less the substrate's.", "conduction_offset_eV": "The film's conduction edge less the substrate's.", "work_of_separation_J_per_m2": "The energy to part the interface into two relaxed slabs, with the film still strained.", "shortest_distance_across_A": "The shortest distance between an atom of the substrate and one of the film.", "interface_dipole_eV": "How far joining raises the film's levels against the substrate's, from where a common vacuum level puts them.", "standard_errors": "Rough allowances for tied endings, a field in a slab, charge in r²SCAN's bands or a semimetal's gap on the k-mesh. They aren't statistical, and leave out the method's own error."}, "search": ["the learned potential PET-MAD, with D3's dispersion, relaxed 32 placings in its first search and 30 more in its further one, and has a work of separation of 1.15 J/m² for the reported placing", "RuAs₂ ends, before relaxing and in one cell of its face, in As₂, Ru₂ at 0.4 Å, As₂ at 0.9 Å, As₂ at 2.6 Å", "CdZnTe₂(001) is made neutral by a partly filled outer plane, and ends, before relaxing and in 2 cells of its face, in Zn, Te₂ at 1.5 Å", "CdZnTe₂'s indices are on its ordered cell's axes, and its (001) is the (100) face of its parent zincblende"], "other_endings": null, "bonding": "shortest distance across 2.37 Å (Zn–As, the film's atom first); contacts within 1.17 times their covalent radii and 0.7 Å of both atoms' shortest: Zn–As 2.6 per nm² at 2.37 Å, Te–Ru 5.2 per nm² at 2.73–2.90 Å, Zn–Ru 2.6 per nm² at 2.76 Å, Te–As 2.6 per nm² at 2.98 Å", "structure": {"cell_A": [[6.193, 0.0, 0.0], [0.0, 6.197, 0.0], [0.0, 0.0, 60.48]], "symbols": "As As Ru Ru As As As As Ru Ru As As As As Ru Ru As As As As Ru Ru As As As As Ru Ru As As As As Ru Ru As As As As Ru Ru As As As As Ru Ru As As As As Ru Ru As As Zn Te Te Cd Cd Te Te Zn Zn Te Te Cd Cd Te Te Zn Zn Te Te Cd Cd Te Te Zn Zn Te Te Cd Cd Te Te Zn", "substrate_atoms": 54, "positions_from_the_learned_potential_A": [[2.25, 4.58, 6.8], [0.85, 1.48, 6.81], [0.07, 5.45, 7.27], [3.03, 2.35, 7.28], [3.94, 0.09, 7.39], [5.35, 3.19, 7.39], [2.27, 3.12, 9.37], [0.83, 0.02, 9.37], [6.18, 3.92, 9.8], [3.11, 0.82, 9.79], [3.94, 4.77, 10.2], [5.35, 1.67, 10.2], [2.27, 1.66, 11.95], [0.83, 4.76, 11.95], [0.0, 2.47, 12.39], [3.1, 5.57, 12.39], [3.92, 3.28, 12.84], [5.37, 0.18, 12.84], [2.27, 0.21, 14.57], [0.83, 3.31, 14.57], [0.0, 1.02, 15.01], [3.1, 4.12, 15.01], [3.92, 1.83, 15.46], [5.37, 4.93, 15.46], [2.27, 4.97, 17.19], [0.83, 1.87, 17.19], [0.0, 5.78, 17.63], [3.1, 2.68, 17.63], [3.92, 0.39, 18.08], [5.37, 3.49, 18.08], [2.27, 3.52, 19.81], [0.83, 0.42, 19.81], [0.0, 4.33, 20.25], [3.1, 1.23, 20.25], [3.92, 5.14, 20.7], [5.37, 2.04, 20.7], [2.27, 2.08, 22.43], [0.83, 5.18, 22.43], [0.0, 2.89, 22.87], [3.1, 5.99, 22.87], [3.92, 3.7, 23.32], [5.37, 0.6, 23.32], [2.26, 0.62, 25.05], [0.84, 3.71, 25.03], [0.01, 1.44, 25.5], [3.09, 4.54, 25.47], [3.91, 2.25, 25.95], [5.38, 5.35, 25.91], [2.26, 5.35, 27.69], [0.86, 2.26, 27.72], [6.18, 0.0, 28.07], [3.16, 3.13, 28.06], [3.9, 0.76, 28.53], [5.4, 3.95, 28.33], [4.86, 4.94, 53.68], [0.4, 3.21, 53.68], [3.14, 0.47, 53.67], [4.87, 1.84, 51.87], [1.77, 4.93, 51.88], [3.32, 3.39, 50.11], [0.21, 0.28, 50.11], [4.86, 4.93, 48.64], [1.77, 1.83, 48.64], [0.22, 3.38, 47.16], [3.31, 0.29, 47.16], [4.86, 1.83, 45.41], [1.77, 4.93, 45.41], [3.31, 3.38, 43.66], [0.22, 0.29, 43.66], [4.86, 4.93, 42.17], [1.77, 1.83, 42.17], [0.22, 3.38, 40.69], [3.31, 0.29, 40.69], [4.86, 1.83, 38.94], [1.77, 4.93, 38.94], [3.31, 3.38, 37.19], [0.22, 0.29, 37.19], [4.86, 4.93, 35.7], [1.77, 1.83, 35.7], [0.15, 3.31, 34.24], [3.31, 0.3, 34.2], [4.8, 1.84, 32.37], [1.65, 4.88, 32.57], [3.63, 3.92, 30.8], [0.4, 0.41, 30.75], [2.51, 1.68, 30.26]], "relaxed_positions_A": [[2.25, 4.58, 6.8], [0.85, 1.48, 6.81], [0.07, 5.45, 7.27], [3.03, 2.35, 7.28], [3.94, 0.09, 7.39], [5.35, 3.19, 7.39], [2.27, 3.12, 9.37], [0.83, 0.02, 9.37], [6.18, 3.92, 9.8], [3.11, 0.82, 9.79], [3.94, 4.77, 10.2], [5.35, 1.67, 10.2], [2.27, 1.66, 11.95], [0.83, 4.76, 11.95], [0.0, 2.47, 12.39], [3.1, 5.57, 12.39], [3.92, 3.28, 12.84], [5.37, 0.18, 12.84], [2.27, 0.21, 14.57], [0.83, 3.31, 14.57], [0.0, 1.02, 15.01], [3.1, 4.12, 15.01], [3.92, 1.83, 15.46], [5.37, 4.93, 15.46], [2.27, 4.97, 17.19], [0.83, 1.87, 17.19], [0.0, 5.78, 17.63], [3.1, 2.68, 17.63], [3.92, 0.39, 18.08], [5.37, 3.49, 18.08], [2.27, 3.52, 19.81], [0.83, 0.42, 19.81], [0.0, 4.33, 20.25], [3.1, 1.23, 20.25], [3.92, 5.14, 20.7], [5.37, 2.04, 20.7], [2.27, 2.08, 22.43], [0.83, 5.18, 22.43], [0.0, 2.89, 22.87], [3.1, 5.99, 22.87], [3.92, 3.7, 23.32], [5.37, 0.6, 23.32], [2.26, 0.61, 25.05], [0.83, 3.72, 25.04], [0.0, 1.44, 25.51], [3.08, 4.54, 25.47], [3.9, 2.23, 25.94], [5.36, 5.35, 25.89], [2.27, 5.35, 27.69], [0.89, 2.22, 27.74], [6.18, -0.02, 28.07], [3.15, 3.12, 28.03], [3.91, 0.73, 28.55], [5.37, 3.93, 28.31], [4.85, 4.92, 53.64], [0.39, 3.19, 53.64], [3.13, 0.46, 53.63], [4.86, 1.82, 51.83], [1.76, 4.91, 51.84], [3.32, 3.37, 50.07], [0.21, 0.26, 50.07], [4.85, 4.91, 48.6], [1.76, 1.82, 48.6], [0.21, 3.36, 47.12], [3.31, 0.27, 47.12], [4.85, 1.82, 45.36], [1.76, 4.91, 45.36], [3.31, 3.36, 43.61], [0.21, 0.27, 43.61], [4.85, 4.91, 42.13], [1.76, 1.82, 42.13], [0.21, 3.36, 40.65], [3.31, 0.27, 40.65], [4.85, 1.82, 38.9], [1.76, 4.91, 38.9], [3.31, 3.36, 37.15], [0.21, 0.27, 37.15], [4.85, 4.91, 35.66], [1.76, 1.82, 35.66], [0.14, 3.28, 34.19], [3.29, 0.27, 34.18], [4.75, 1.83, 32.32], [1.63, 4.88, 32.51], [3.66, 3.96, 30.76], [0.42, 0.45, 30.73], [2.61, 1.65, 30.31]], "largest_force_eV_per_A": 0.017}, "notes_on_the_results": {"warnings": ["Alone, the slab of RuAs₂ has states deep in its gap, as a face that isn't fully reconstructed does. Its bare levels, the dipole and the work may therefore be far from a real surface's, and so may the line-up where the crystals hardly bond.", "CdZnTe₂'s bare levels, and so the dipole, are those of its partly filled plane, and may be far from a real surface's. So may the line-up, where the crystals hardly bond.", "The joined cell has next to no gap in r²SCAN, so the offsets depend on how the states there are filled.", "The joined cell has rearranged, moving an atom of Zn in CdZnTe₂ by 1.4 Å, and another search could end elsewhere.", "Alone, the slab of CdZnTe₂ has rearranged, moving an atom of Zn by 1.4 Å. Its bare levels are that slab's, and the work is measured against it.", "Another arrangement ties with the reported one, so its values could have come first.", "The comparison with measurements had no search of the whole zone, and took every spin–orbit shift from r²SCAN, so it doesn't test how the edges of RuAs₂ are found here."], "why_null": "Values of other_endings that aren't known to be sound are left out."}, "run_times": ["structure search with the learned potential PET-MAD and D3 (86 atoms): 197 s on 16 vCPUs (AMD EPYC).", "r²SCAN+rVV10 potentials and edges of a bulk crystal in our DFT code, 2 runs (4 to 6 atoms): 5 to 9 s each on 16 vCPUs (AMD EPYC).", "HSE06 band edges of a bulk crystal in our DFT code, 2 runs (4 to 6 atoms): 8 s each on 16 vCPUs (AMD EPYC).", "r²SCAN+rVV10 relaxation of a slab in our DFT code, 3 runs (32 to 86 atoms): 41 to 571 s each on 16 vCPUs (Intel Xeon).", "r²SCAN+rVV10 single point of a slab in our DFT code, 3 runs (32 to 86 atoms): 26 to 312 s each on 16 vCPUs (Intel Xeon).", "structure search with the learned potential PET-MAD and D3 (86 atoms): 211 s on 16 vCPUs (AMD EPYC).", "r²SCAN+rVV10 single point of a slab in our DFT code, 3 runs (86 atoms): 108 to 265 s each on 16 vCPUs (Intel Xeon).", "r²SCAN+rVV10 single point of a slab in our DFT code, 4 runs (32 to 54 atoms): 37 to 59 s each on 8 vCPUs (AMD EPYC, Intel Xeon).", "potentials and band edges of a bulk crystal in our DFT code, in r²SCAN+rVV10, 2 runs (4 to 6 atoms): 7 to 11 s each on 16 vCPUs (Intel Xeon).", "r²SCAN+rVV10 relaxation of a slab in our DFT code, 2 runs (86 atoms): 522 to 658 s each on 16 vCPUs (Intel Xeon).", "r²SCAN+rVV10 relaxation of a slab in our DFT code, 2 runs (32 atoms): 46 to 88 s each on 8 vCPUs (AMD EPYC, Intel Xeon).", "energies of bare slabs, with their faces cut and relaxed, in the learned potential PET-MAD with D3, 2 runs (32 atoms): 23 to 25 s each on 4 vCPUs (AMD EPYC).", "HSE06 band edges of RuAs₂, at listed points and over the zone, in our DFT code (6 atoms): 20 s on 16 vCPUs (Intel Xeon).", "HSE06 band edges of CdZnTe₂, at listed points and over the zone, in our DFT code (4 atoms): 14 s on 16 vCPUs (Intel Xeon)."]}